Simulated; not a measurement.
{"reaction": "Ir(C2H4)Cp + H2 → IrH2(C2H4)Cp", "what": "Oxidative addition in the gas: the metal inserts into the H–H bond of H2.", "abbreviations": {"Cp": "cyclopentadienyl, C5H5"}, "about": "One reaction of two uncharged molecules in the gas. The first is a precursor for atomic layer or chemical vapour deposition, a fragment of one or the product of its earlier exchanges, and the other a co-reactant, etchant, by-product or radical that it may meet. Such reactions run where doses overlap, and are only analogues of those on a surface. The reaction was listed by rule, so the same pair may react faster in another way, and its molecules may never have been made. Each is taken as a monomer, though some, such as BH3 and many of Al's, dimerise. Formulas show which atoms are joined, and no multiple bonds.", "method": {"program": "PySCF 2.15.1, in Gaussian basis sets with density fitting. Elements beyond Kr have scalar-relativistic core potentials, and lighter ones no relativity.", "search": "The learned potential OrbMol-v2 searched each molecule's shapes, conformers and spins. It sought the path from random guesses with the bonds half made, and by drawing the free molecules together, and followed each saddle down on both sides. Isomers of one complex are taken to interconvert freely.", "structures": "The lowest few forms of each molecule and the lowest path's saddles were relaxed in ωB97X-D3(BJ), in def2-TZVP with def2-SVP on C and H. So were that path's intermediates, and the reactants' complex and the deepest one where the potential binds them by over 34 kJ/mol, in one whole spin. That functional also gave the harmonic vibrations (by finite differences), the dipoles, the Mayer bond orders and the Hirshfeld charges, whose free atoms are spherical, spin-restricted Hartree–Fock ones.", "energies": "Single points on those structures in def2-TZVPD, with no counterpoise correction. ωB97M-V is the main method, and each molecule has the spin that is lowest in it. Open shells are unrestricted, and so is a singlet saddle, pair's complex or molecule with a partly filled d shell, where ωB97X-D3(BJ) finds that lower. Those states were tested for stability only in that functional, from which the others start. The d⁰ molecules of Cr, Ru and Os were tested too, unless a doubt says otherwise, but are taken as open shells only where all four functionals prefer that by 8 kJ/mol or more, since exact exchange favours it. Other singlet molecules are restricted and untested. r²SCAN has no exact exchange, and usually puts barriers too low. Spin–orbit coupling is left out, but for the levels of free O, OH and halogen atoms, which are from separate first-order PBE0 runs in our DFT code.", "CCSD(T)": "On restricted Hartree–Fock orbitals with a frozen core, in def2-TZVPP, plus MP2's change on going to def2-QZVPP. It isn't extrapolated to a complete basis. Transition metals' outer s and p shells, and the d shells of Ga to Br and In to I, are correlated in these valence bases with no counterpoise correction, which overbinds their saddles and complexes (by up to 26 kJ/mol, or 39%, in a few tests in MP2).", "thermal_terms": "Ideal gases at 1 bar, of rigid rotors with unscaled harmonic vibrations, each in one conformer. The entropy of modes under about 100 cm⁻¹ is damped by Grimme's formula. All the methods share these terms.", "rates": "Transition-state theory from the free reactants over each saddle, with Eckart's tunnelling. That is in series with their meeting, as hard spheres 5 Å across, and with the products' parting, by detailed balance with such a meeting (or for a single product, with its falling apart at kT/h). They're forward rates, in the limit of high pressure, with any complex in a steady state. An error of 10 kJ/mol changes one eightfold at 300 °C. The shared entropies' error can be tenfold too, and isn't in the spread."}, "known_errors": ["Against measurements on small molecules, ωB97M-V missed three of our five marks. Its reaction enthalpies are off by 7 kJ/mol on average (8%) in 27 cases with no transition metal, which passed, and by 20 (24%) in 14 with one, which missed. Its 16 rates of abstraction are off threefold on average, which passed. Its 12 other rates are off twentyfold, and their changes between like cases by 106%, which missed. The worst are its only two of transition metals: Ti(NMe2)4 with NH3 is ten million times too slow, for no known reason, and Fe(CO)4 with H2, which changes spin, 20,000 times too fast. Its 20 activation energies are off by 7 kJ/mol (42%), which missed. In that order CCSD(T), which lacks that Ti case, is off by 6%, 16%, elevenfold, eightfold and 21%. Four more cases have no calculated rate. Nearly all the rates are of silanes and germanes, and none is of Mo, W, Ru, Rh or Ir, nor of an exchange between centres, a silylation, an addition to an oxo or a transfer of O.", "In 47 random cases with a rate, most of them small, a separate search from other random starts gave one over ten times higher in 1 (2%), by 300,000 times, and over ten times lower in 2.", "DFT refines only the potential's lowest saddle for a stage, unless that fails. "], "molecules": {"Ir(C2H4)Cp": {"spin": "singlet", "charges_e": ["Ir +0.16"], "dipole_D": 1.53, "symmetry_number": 1}, "H2": {"spin": "singlet", "reacting_bonds": ["H–H 0.76 Å, order 1.00"], "dipole_D": 0.0, "symmetry_number": 2}, "IrH2(C2H4)Cp": {"spin": "singlet", "reacting_bonds": ["Ir–H 1.57 Å, order 0.87"], "charges_e": ["Ir +0.11"], "dipole_D": 2.05, "symmetry_number": 1}}, "the_parted_bond_in_the_product": "H–H 1.84 Å, order 0.05", "reaction_enthalpy_at_298_K_kJ_mol": {"ωB97M-V": -184.4, "PW6B95-D3(BJ)": -168.6, "PBE0-D3(BJ)": -184.0, "r²SCAN-D4": -186.1, "CCSD(T)": -185.6, "range": "17.5 kJ/mol, 10% of their mean size", "signs": "agree"}, "of_which_zero_point_kJ_mol": 24.8, "reaction_entropy_at_298_K_J_mol_K": -126.0, "ωB97M-V_reaction_free_energy_at_1_bar_kJ_mol": {"100 °C": -137.2, "200 °C": -124.0, "300 °C": -110.6, "400 °C": -97.0}, "paths": [{"whole_spin": "singlet", "tries": 76, "path": "The lowest found. A lower one may exist.", "stages": [{"no_barrier": "On the potential the free reactants can fall together into the product with no barrier. ωB97X-D3(BJ) single points at 22 places on that approach, from +6 to -201 kJ/mol over those molecules in their lowest spins, show none over 4 kJ/mol, though one between two of them wouldn't show, and that functional and basis tend to bind more than ωB97M-V does."}]}], "rates": {"no_saddle": "The methods enter only by the reaction's free energy, so their agreement says nothing of the rate's error.", "°C": [100, 200, 300, 400], "log10_rate_constant_cm3_per_molecule_and_s": {"hard spheres": [-8.8, -8.8, -8.7, -8.7]}, "ωB97M-V_log10_chance_per_collision": [0.0, 0.0, 0.0, 0.0], "ωB97M-V_limited_at_300_°C_by": "the reactants' meeting, so this is only a ceiling, and the need to line up can make the real rate far lower"}, "doubts": ["A single product has to lose its energy in collisions, so at a reactor's low pressure the rate can be far lower, or the product may fall apart in another way."], "run_times": ["search over shapes, conformers and spins, with the learned potential OrbMol-v2, 3 runs (2 to 19 atoms): 12 to 107 s each on 4 vCPUs (AMD EPYC, Intel Xeon).", "ωB97X-D3(BJ) relaxations and vibrations, and single points in four functionals, in PySCF, 2 runs (17 to 19 atoms): 1,034 to 1,036 s each on 8 vCPUs (AMD EPYC).", "ωB97X-D3(BJ) relaxations and vibrations, and single points in four functionals, in PySCF (2 atoms): 8 s on 4 vCPUs (AMD EPYC).", "search for a reaction's path, with the learned potential OrbMol-v2 (19 atoms): 264 s on 16 vCPUs (Intel Xeon).", "ωB97X-D3(BJ) single points along a path, in PySCF (19 atoms): 528 s on 8 vCPUs (AMD EPYC).", "CCSD(T) in a triple-zeta basis, and MP2 in that and a quadruple-zeta one, in PySCF, 2 runs (17 to 19 atoms): 2,745 to 3,228 s each on 32 vCPUs (AMD EPYC).", "CCSD(T) in a triple-zeta basis, and MP2 in that and a quadruple-zeta one, in PySCF (2 atoms): 4 s on 4 vCPUs (AMD EPYC)."]}